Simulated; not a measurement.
{"material": "P2₁/c La₂SiO₅(010) on P4₂/mnm SnO₂(100)", "family": "junctions of semiconductors and insulators", "design": {"substrate": "SnO2", "film": "La2SiO5", "fit": 1}, "method": "One abrupt interface between two stoichiometric slabs in vacuum, at 0 K, with the film strained to the substrate. Indices are on the axes of each space group's standard setting. Each crystal was relaxed beforehand in r²SCAN+rVV10 in VASP. The learned potential PET-MAD ranked its faces and endings, and with D3 chose the arrangement, and but for magnetic metals and some other magnets set the film's thinning and inner displacements and each slab's far face, which DFT holds as they are. r²SCAN+rVV10 in our DFT code (PAW, 480 eV, dipole correction) relaxed up to 6 Å on each side of the interface, and the same atoms of each slab alone, for up to three pairs of endings. The values are those of the pair with the highest work of separation less the cost of its two cuts, which is the potential's less what the bare slabs gain in DFT. Band edges are those of the unstrained bulk crystals in HSE06, plus any spin–orbit shift from r²SCAN in VASP, lined up by the atoms' potentials in each slab's middle, and followed to the interface along any field there.", "check_against_measurements": {"summary": "The valence offsets were compared with published measurements on 103 pairs, whatever face was measured, and the conduction offsets on 40, many of them derived from measured gaps. They were 0.91 and 0.93 eV off (root mean square). Half of the valence offsets were within 0.38 eV, but 19 missed by over 1 eV, and the worst by 3.9 eV. Sorted afterwards, those with a face that is said to be made neutral by a partly filled plane, or with a warning of a field, did no better than predicting no change, and those with a gap of over 6 eV were about 1.2 eV off. The work and the dipole are unchecked. About a fifth of the library was added after this comparison: most of its magnets, ordered alloys and semimetals, every crystal of over 24 atoms, and those with Pr, Nd or a noble gas.", "properties": {"valence offset": {"bar": "missed, with a mean error in a change of 0.92 eV, against a bar of 0.35 and 1.76 for predicting no change", "least_change_taken_as_resolved": "0.95 eV"}, "conduction offset": {"bar": "missed, with a mean error in a change of 0.70 eV, against a bar of 0.35 and 1.42 for predicting no change", "least_change_taken_as_resolved": "0.95 eV"}}}, "warnings": ["Only those faces of La₂SiO₅ that have small cells were tried, so it may have one of lower energy.", "Nothing tests how far the two crystals would react in time, or whether this interface could be grown. Other faces, endings or oxygen contents can give very different values."], "substrate": {"formula": "SnO2", "space_group": "P4_2/mnm", "lattice_lengths_A": [4.752, 4.752, 3.205], "face": "(100)", "cells_in_the_ending": 1, "outer_planes_before_relaxing": "O, Sn at 0.9 Å, O at 1.8 Å, O at 2.4 Å", "on_the_relaxed_bare_face": "each element's outermost atom lies at a depth of 0.0 Å for O and 1.0 Å for Sn", "hse06_gap_eV": 2.85, "r2scan_rvv10_gap_without_spin_orbit_coupling_eV": 1.75, "spin_orbit_coupling_included": true, "bare_ionisation_energy_eV": 9.29, "bare_electron_affinity_eV": 6.43}, "film": {"formula": "La2SiO5", "space_group": "P2_1/c", "lattice_lengths_A": [9.279, 7.502, 7.012], "face": "(010)", "cells_in_the_ending": 1, "outer_planes_before_relaxing": "O, La₂O₂ at 0.8 Å, SiO at 1.3 Å, O at 1.6 Å", "on_the_relaxed_bare_face": "each element's outermost atom lies at a depth of 0.0 Å for O, 0.7 Å for La and 1.1 Å for Si", "note": "The lattice lengths are the unstrained crystal's, and the bare levels the strained film's.", "hse06_gap_eV": 6.24, "r2scan_rvv10_gap_without_spin_orbit_coupling_eV": 5.07, "spin_orbit_coupling_included": true, "bare_ionisation_energy_eV": 7.24, "bare_electron_affinity_eV": 1.0}, "fit": "2 cells of La₂SiO₅(010) on 8 of SnO₂(100), with [100] along [010], in 121.8 Å² and 352 atoms; the film is strained by +2.5% and −3.6% in the plane and +1.6% along its normal", "values": {"valence_offset_eV": 1.03, "conduction_offset_eV": 4.42, "work_of_separation_J_per_m2": 0.75, "shortest_distance_across_A": 2.06, "interface_dipole_eV": -1.02, "alignment": "staggered (type II), with the lower conduction edge in SnO₂ and the higher valence edge in La₂SiO₅"}, "standard_errors": {}, "definitions": {"valence_offset_eV": "The film's valence edge less the substrate's.", "conduction_offset_eV": "The film's conduction edge less the substrate's.", "work_of_separation_J_per_m2": "The energy to part the interface into two relaxed slabs, with the film still strained.", "shortest_distance_across_A": "The shortest distance between an atom of the substrate and one of the film.", "interface_dipole_eV": "How far joining raises the film's levels against the substrate's, from where a common vacuum level puts them."}, "search": ["the learned potential PET-MAD, with D3's dispersion, relaxed 32 placings, and has a work of separation of 0.89 J/m² for this one", "SnO₂ ends, before relaxing and in one cell of its face, in O, Sn at 0.9 Å, O at 1.8 Å, O at 2.4 Å", "La₂SiO₅ ends, before relaxing and in one cell of its face, in O, La₂O₂ at 0.8 Å, SiO at 1.3 Å, O at 1.6 Å"], "other_endings": [], "bonding": "shortest distance across 2.06 Å (O–Sn, the film's atom first); contacts within 1.17 times their covalent radii and 0.7 Å of both atoms' shortest: O–Sn 1.6 per nm² at 2.06 Å, La–O 2.5 per nm² at 2.43–2.49 Å, La–Sn 0.8 per nm² at 3.81 Å", "structure": {"cell_A": [[0.0, 9.504, 0.0], [-12.819, -4.752, 0.0], [0.0, 0.0, 51.84]], "symbols": "O Sn O O Sn O O Sn O O Sn O O Sn O O Sn O O Sn O O Sn O O Sn O O Sn O O Sn O O Sn O O Sn O O Sn O O Sn O O Sn O O Sn O O Sn O O Sn O O Sn O O Sn O O Sn O O Sn O O Sn O O Sn O O Sn O O Sn O O Sn O O Sn O O Sn O O Sn O O Sn O O Sn O O Sn O O Sn O O Sn O O Sn O O Sn O O Sn O O Sn O O Sn O O Sn O O Sn O O Sn O O Sn O O Sn O O Sn O O Sn O O Sn O O Sn O O Sn O O Sn O O Sn O O Sn O O Sn O O Sn O O Sn O O Sn O O Sn O O Sn O O Sn O O Sn O O Sn O O Sn O O La O O La Si O O O O Si La O O La O O La O O La Si O O O O Si La O O La O O La O O La Si O O O O Si La O O La O O La O O La Si O O O O Si La O O La O O La O O La Si O O O O Si La O O La O O La O O La Si O O O O Si La O O La O O La O O La Si O O O O Si La O O La O O La O O La Si O O O O Si La O O La O O La O O La Si O O O O Si La O O La O O La O O La Si O O O O Si La O O La O", "substrate_atoms": 192, "positions_from_the_learned_potential_A": [[-9.62, 1.73, 6.58], [-8.01, 2.32, 7.62], [-9.61, 3.43, 8.48], [-8.01, 0.97, 9.14], [-9.62, 0.01, 10.02], [-8.01, 3.82, 10.93], [-9.61, 1.45, 11.48], [-8.01, 2.38, 12.39], [-9.61, 3.3, 13.32], [-8.01, 0.92, 13.84], [-9.61, 0.0, 14.77], [-8.01, 3.83, 15.69], [-9.61, 1.45, 16.22], [-8.01, 2.38, 17.14], [-9.61, 3.3, 18.07], [-8.01, 0.92, 18.6], [-9.61, 0.0, 19.52], [-8.0, 3.84, 20.43], [-9.58, 1.45, 21.0], [-7.97, 2.42, 21.9], [-9.58, 3.37, 22.68], [-8.01, 1.09, 23.5], [-9.65, 0.02, 24.22], [-8.02, 3.98, 25.31], [-9.62, -3.03, 6.58], [-8.01, -2.43, 7.62], [-9.61, -1.33, 8.48], [-8.01, 5.72, 9.14], [-9.62, 4.76, 10.02], [-8.01, -0.93, 10.93], [-9.61, -3.3, 11.48], [-8.01, -2.38, 12.39], [-9.61, -1.45, 13.32], [-8.01, 5.68, 13.84], [-9.61, 4.75, 14.77], [-8.01, -0.92, 15.69], [-9.61, -3.3, 16.22], [-8.01, -2.38, 17.14], [-9.61, -1.45, 18.07], [-8.01, 5.68, 18.6], [-9.61, 4.75, 19.52], [-8.01, -0.93, 20.46], [-9.62, -3.36, 21.06], [-8.02, -2.39, 21.9], [-9.63, -1.43, 22.83], [-8.02, 5.82, 23.51], [-9.6, 4.65, 24.2], [-8.07, -0.65, 25.3], [-6.41, 1.73, 6.58], [-4.81, 2.32, 7.62], [-6.41, 3.43, 8.48], [-4.81, 0.97, 9.14], [-6.41, 0.01, 10.02], [-4.81, 3.82, 10.93], [-6.41, 1.45, 11.48], [-4.81, 2.38, 12.39], [-6.41, 3.3, 13.32], [-4.81, 0.92, 13.84], [-6.41, 0.0, 14.77], [-4.81, 3.83, 15.69], [-6.41, 1.45, 16.22], [-4.81, 2.38, 17.14], [-6.41, 3.3, 18.07], [-4.81, 0.92, 18.6], [-6.41, 0.0, 19.52], [-4.81, 3.85, 20.46], [-6.41, 1.45, 21.01], [-4.84, 2.45, 21.92], [-6.41, 3.42, 22.87], [-4.85, 1.04, 23.39], [-6.41, -0.07, 24.25], [-4.74, 4.0, 25.29], [-6.41, 6.48, 6.58], [-4.81, 7.07, 7.62], [-6.41, -1.33, 8.48], [-4.81, 5.72, 9.14], [-6.41, 4.76, 10.02], [-4.81, -0.93, 10.93], [-6.41, 6.2, 11.48], [-4.81, 7.13, 12.39], [-6.41, -1.45, 13.32], [-4.81, 5.68, 13.84], [-6.41, 4.75, 14.77], [-4.81, -0.92, 15.69], [-6.41, 6.2, 16.22], [-4.81, 7.13, 17.14], [-6.41, -1.45, 18.07], [-4.81, 5.68, 18.6], [-6.41, 4.75, 19.52], [-4.82, -0.93, 20.44], [-6.43, 6.18, 21.01], [-4.81, 7.11, 21.86], [-6.42, -1.45, 22.8], [-4.76, 5.84, 23.46], [-6.37, 4.94, 24.5], [-4.83, -0.56, 25.35], [-3.21, 1.73, 6.58], [-1.6, 2.32, 7.62], [-3.2, 3.43, 8.48], [-1.6, 0.97, 9.14], [-3.21, 0.01, 10.02], [-1.6, 3.82, 10.93], [-3.2, 1.45, 11.48], [-1.6, 2.38, 12.39], [-3.2, 3.3, 13.32], [-1.6, 0.92, 13.84], [-3.2, 0.0, 14.77], [-1.6, 3.83, 15.69], [-3.2, 1.45, 16.22], [-1.6, 2.38, 17.14], [-3.2, 3.3, 18.07], [-1.6, 0.92, 18.6], [-3.2, 0.0, 19.52], [-1.6, 3.81, 20.46], [-3.24, 1.42, 21.03], [-1.61, 2.31, 21.89], [-3.17, 3.31, 22.79], [-1.58, 1.05, 23.55], [-3.26, -0.05, 24.18], [-1.52, 4.19, 25.3], [-3.21, 6.48, 6.58], [-1.6, 7.07, 7.62], [-3.2, 8.18, 8.48], [-1.6, 5.72, 9.14], [-3.21, 4.76, 10.02], [-1.6, 8.57, 10.93], [-3.2, 6.2, 11.48], [-1.6, 7.13, 12.39], [-3.2, 8.05, 13.32], [-1.6, 5.68, 13.84], [-3.2, 4.75, 14.77], [-1.6, 8.58, 15.69], [-3.2, 6.2, 16.22], [-1.6, 7.13, 17.14], [-3.2, 8.05, 18.07], [-1.6, 5.68, 18.6], [-3.2, 4.75, 19.52], [-1.6, 8.6, 20.45], [-3.19, 6.19, 21.0], [-1.59, 7.16, 21.88], [-3.22, 8.09, 22.74], [-1.62, 5.81, 23.42], [-3.22, 4.68, 24.23], [-1.82, -0.67, 25.41], [-0.0, 1.73, 6.58], [-11.22, -2.43, 7.62], [-12.82, -1.33, 8.48], [-11.22, -3.78, 9.14], [-0.0, 0.01, 10.02], [-11.22, -0.93, 10.93], [-12.82, -3.3, 11.48], [-11.22, -2.38, 12.39], [0.0, 3.3, 13.32], [-11.22, -3.83, 13.84], [0.0, 0.0, 14.77], [-11.22, -0.92, 15.69], [0.0, 1.45, 16.22], [-11.22, -2.38, 17.14], [0.0, 3.3, 18.07], [-11.22, -3.83, 18.6], [0.0, 0.0, 19.52], [-11.22, -0.94, 20.47], [-12.81, -3.35, 21.03], [-11.22, -2.41, 21.93], [-0.01, 3.31, 22.78], [-11.24, -3.7, 23.58], [-12.78, 4.58, 24.55], [-11.26, -0.44, 25.37], [-0.0, 6.48, 6.58], [-11.22, 2.32, 7.62], [-12.82, 3.43, 8.48], [-11.22, 0.97, 9.14], [-0.0, 4.76, 10.02], [-11.22, 3.82, 10.93], [-12.82, 1.45, 11.48], [-11.22, 2.38, 12.39], [0.0, 8.05, 13.32], [-11.22, 0.92, 13.84], [0.0, 4.75, 14.77], [-11.22, 3.83, 15.69], [0.0, 6.2, 16.22], [-11.22, 2.38, 17.14], [0.0, 8.05, 18.07], [-11.22, 0.92, 18.6], [0.0, 4.75, 19.52], [-11.22, 3.85, 20.43], [-0.0, 6.2, 21.0], [-11.21, 2.43, 21.85], [-0.01, 8.08, 22.86], [-11.2, 1.03, 23.3], [-12.79, 0.02, 24.11], [-11.03, 3.67, 25.12], [-5.09, -0.18, 45.26], [-3.6, 7.96, 44.08], [-12.11, 0.08, 44.58], [-2.57, 5.89, 44.42], [-4.16, 4.26, 44.61], [-5.42, 0.92, 44.16], [-5.28, 6.27, 44.66], [-1.38, 8.91, 43.76], [-4.13, 0.83, 43.12], [-0.26, 2.96, 43.11], [-12.65, 3.92, 43.35], [-1.1, 5.24, 42.8], [-3.01, 3.59, 42.72], [-5.89, 4.81, 42.68], [-1.93, 1.36, 42.4], [-12.19, -4.38, 42.35], [-2.95, -0.99, 41.56], [-5.2, 0.17, 40.97], [-2.62, 5.92, 40.81], [-12.55, 0.02, 40.78], [-4.36, 4.04, 40.81], [-2.9, 7.46, 40.35], [-3.47, 1.72, 40.36], [-0.95, 1.74, 40.08], [-4.28, 7.64, 39.51], [-1.75, 7.77, 39.22], [-2.34, 1.98, 39.22], [-0.9, 5.45, 38.83], [-5.5, 4.7, 38.81], [-2.6, 3.54, 38.79], [-0.03, 9.37, 38.61], [-2.32, 0.95, 37.98], [-5.52, -0.24, 37.79], [-3.23, 8.18, 37.16], [-12.22, -0.02, 36.98], [-2.3, 5.89, 36.95], [-4.1, 4.26, 36.94], [-5.54, 0.79, 36.55], [-4.96, 6.58, 36.55], [-1.07, 8.83, 36.26], [-4.16, 0.61, 35.69], [-0.28, 2.86, 35.41], [-12.51, 3.9, 35.41], [-1.12, 5.18, 35.02], [-2.93, 3.56, 35.0], [-5.83, 4.71, 34.98], [-2.0, 1.26, 34.79], [-12.53, -4.58, 34.17], [-2.91, -1.01, 33.97], [-5.2, 0.07, 33.35], [-2.63, 5.9, 33.17], [-12.55, -0.01, 33.14], [-4.33, 3.99, 33.13], [-2.89, 7.46, 32.74], [-3.48, 1.68, 32.74], [-0.96, 1.8, 32.45], [-4.29, 7.66, 31.91], [-1.77, 7.77, 31.6], [-2.34, 2.0, 31.6], [-0.89, 5.44, 31.18], [-5.5, 4.75, 31.22], [-2.61, 3.56, 31.22], [-0.08, 9.39, 30.96], [-2.3, 0.96, 30.4], [-5.6, -0.47, 29.93], [-3.28, 8.12, 29.49], [-12.09, -0.04, 29.41], [-2.24, 5.89, 29.32], [-4.14, 4.18, 29.23], [-5.46, 0.73, 28.84], [-4.97, 6.54, 28.56], [-1.18, 8.95, 28.6], [-3.99, 0.54, 28.19], [-0.29, 2.83, 28.06], [-12.62, 3.95, 27.75], [-0.99, 5.06, 27.53], [-2.79, 3.55, 27.62], [-6.11, 4.35, 27.88], [-2.01, 1.45, 27.31], [-12.64, -4.39, 26.59], [-11.5, -2.55, 45.26], [-10.01, 5.58, 44.08], [-5.7, 2.46, 44.58], [-8.98, 3.51, 44.42], [-10.57, 1.88, 44.61], [-11.83, -1.46, 44.16], [-11.69, 3.9, 44.66], [-7.79, 6.54, 43.76], [-10.54, -1.54, 43.12], [-6.67, 0.58, 43.11], [-6.24, 6.29, 43.35], [-7.51, 2.86, 42.8], [-9.42, 1.21, 42.72], [-12.3, 2.43, 42.68], [-8.34, -1.02, 42.4], [-5.78, -2.0, 42.35], [-9.35, -3.36, 41.56], [-11.61, -2.21, 40.97], [-9.02, 3.55, 40.81], [-6.14, 2.4, 40.78], [-10.77, 1.67, 40.81], [-9.31, 5.08, 40.35], [-9.88, -0.66, 40.36], [-7.36, -0.63, 40.08], [-10.69, 5.27, 39.51], [-8.16, 5.39, 39.22], [-8.75, -0.4, 39.22], [-7.31, 3.07, 38.83], [-11.91, 2.32, 38.81], [-9.01, 1.17, 38.79], [-6.44, 6.99, 38.61], [-8.73, -1.42, 37.98], [-11.93, -2.61, 37.79], [-9.64, 5.8, 37.16], [-5.81, 2.35, 36.98], [-8.71, 3.51, 36.95], [-10.51, 1.88, 36.94], [-11.95, -1.58, 36.55], [-11.36, 4.2, 36.55], [-7.48, 6.46, 36.26], [-10.57, -1.76, 35.69], [-6.69, 0.49, 35.41], [-6.1, 6.27, 35.41], [-7.53, 2.81, 35.02], [-9.34, 1.18, 35.0], [-12.24, 2.34, 34.98], [-8.41, -1.12, 34.79], [-6.12, -2.2, 34.17], [-9.32, -3.39, 33.97], [-11.61, -2.3, 33.35], [-9.04, 3.53, 33.17], [-6.14, 2.37, 33.14], [-10.74, 1.62, 33.13], [-9.3, 5.09, 32.74], [-9.89, -0.7, 32.74], [-7.37, -0.58, 32.45], [-10.71, 5.22, 31.93], [-8.17, 5.41, 31.6], [-8.74, -0.38, 31.59], [-7.29, 3.05, 31.13], [-11.94, 2.36, 31.23], [-9.04, 1.17, 31.17], [-6.42, 6.97, 30.88], [-8.66, -1.4, 30.36], [-11.85, -2.56, 30.37], [-9.67, 5.76, 29.62], [-5.68, 2.18, 29.58], [-8.74, 3.51, 29.3], [-10.63, 1.96, 29.21], [-11.86, -1.64, 29.04], [-11.46, 4.3, 28.88], [-7.54, 6.46, 28.54], [-10.46, -1.92, 28.26], [-6.6, 0.64, 27.69], [-6.23, 5.95, 27.66], [-7.66, 2.74, 27.32], [-9.33, 1.16, 27.56], [-12.46, 2.37, 27.47], [-8.42, -0.91, 27.65], [-6.42, 6.3, 26.1]], "relaxed_positions_A": [[-9.62, 1.73, 6.58], [-8.01, 2.32, 7.62], [-9.61, 3.43, 8.48], [-8.01, 0.97, 9.14], [-9.62, 0.01, 10.02], [-8.01, 3.82, 10.93], [-9.61, 1.45, 11.48], [-8.01, 2.38, 12.39], [-9.61, 3.3, 13.32], [-8.01, 0.92, 13.84], [-9.61, 0.0, 14.77], [-8.01, 3.83, 15.69], [-9.61, 1.45, 16.22], [-8.01, 2.38, 17.14], [-9.61, 3.3, 18.07], [-8.01, 0.92, 18.6], [-9.61, 0.0, 19.52], [-8.0, 3.82, 20.4], [-9.58, 1.44, 20.99], [-7.96, 2.41, 21.91], [-9.58, 3.4, 22.65], [-8.0, 1.09, 23.53], [-9.65, 0.02, 24.24], [-8.03, 4.0, 25.28], [-9.62, -3.03, 6.58], [-8.01, -2.43, 7.62], [-9.61, -1.33, 8.48], [-8.01, 5.72, 9.14], [-9.62, 4.76, 10.02], [-8.01, -0.93, 10.93], [-9.61, -3.3, 11.48], [-8.01, -2.38, 12.39], [-9.61, -1.45, 13.32], [-8.01, 5.68, 13.84], [-9.61, 4.75, 14.77], [-8.01, -0.92, 15.69], [-9.61, -3.3, 16.22], [-8.01, -2.38, 17.14], [-9.61, -1.45, 18.07], [-8.01, 5.68, 18.6], [-9.61, 4.75, 19.52], [-8.01, -0.94, 20.44], [-9.62, -3.34, 21.03], [-8.02, -2.37, 21.91], [-9.63, -1.4, 22.8], [-8.02, 5.83, 23.48], [-9.6, 4.67, 24.19], [-8.09, -0.76, 25.27], [-6.41, 1.73, 6.58], [-4.81, 2.32, 7.62], [-6.41, 3.43, 8.48], [-4.81, 0.97, 9.14], [-6.41, 0.01, 10.02], [-4.81, 3.82, 10.93], [-6.41, 1.45, 11.48], [-4.81, 2.38, 12.39], [-6.41, 3.3, 13.32], [-4.81, 0.92, 13.84], [-6.41, 0.0, 14.77], [-4.81, 3.83, 15.69], [-6.41, 1.45, 16.22], [-4.81, 2.38, 17.14], [-6.41, 3.3, 18.07], [-4.81, 0.92, 18.6], [-6.41, 0.0, 19.52], [-4.81, 3.83, 20.44], [-6.4, 1.44, 21.01], [-4.84, 2.44, 21.95], [-6.42, 3.44, 22.84], [-4.84, 1.04, 23.44], [-6.4, -0.11, 24.33], [-4.74, 3.96, 25.2], [-6.41, 6.48, 6.58], [-4.81, 7.07, 7.62], [-6.41, -1.33, 8.48], [-4.81, 5.72, 9.14], [-6.41, 4.76, 10.02], [-4.81, -0.93, 10.93], [-6.41, 6.2, 11.48], [-4.81, 7.13, 12.39], [-6.41, -1.45, 13.32], [-4.81, 5.68, 13.84], [-6.41, 4.75, 14.77], [-4.81, -0.92, 15.69], [-6.41, 6.2, 16.22], [-4.81, 7.13, 17.14], [-6.41, -1.45, 18.07], [-4.81, 5.68, 18.6], [-6.41, 4.75, 19.52], [-4.82, -0.95, 20.4], [-6.43, 6.19, 20.99], [-4.82, 7.12, 21.85], [-6.42, -1.41, 22.78], [-4.76, 5.87, 23.44], [-6.37, 4.97, 24.52], [-4.78, -0.72, 25.29], [-3.21, 1.73, 6.58], [-1.6, 2.32, 7.62], [-3.2, 3.43, 8.48], [-1.6, 0.97, 9.14], [-3.21, 0.01, 10.02], [-1.6, 3.82, 10.93], [-3.2, 1.45, 11.48], [-1.6, 2.38, 12.39], [-3.2, 3.3, 13.32], [-1.6, 0.92, 13.84], [-3.2, 0.0, 14.77], [-1.6, 3.83, 15.69], [-3.2, 1.45, 16.22], [-1.6, 2.38, 17.14], [-3.2, 3.3, 18.07], [-1.6, 0.92, 18.6], [-3.2, 0.0, 19.52], [-1.6, 3.79, 20.44], [-3.23, 1.41, 21.03], [-1.61, 2.31, 21.91], [-3.17, 3.34, 22.77], [-1.6, 1.07, 23.58], [-3.24, -0.11, 24.18], [-1.53, 4.18, 25.27], [-3.21, 6.48, 6.58], [-1.6, 7.07, 7.62], [-3.2, 8.18, 8.48], [-1.6, 5.72, 9.14], [-3.21, 4.76, 10.02], [-1.6, 8.57, 10.93], [-3.2, 6.2, 11.48], [-1.6, 7.13, 12.39], [-3.2, 8.05, 13.32], [-1.6, 5.68, 13.84], [-3.2, 4.75, 14.77], [-1.6, 8.58, 15.69], [-3.2, 6.2, 16.22], [-1.6, 7.13, 17.14], [-3.2, 8.05, 18.07], [-1.6, 5.68, 18.6], [-3.2, 4.75, 19.52], [-1.6, 8.58, 20.41], [-3.19, 6.19, 20.97], [-1.59, 7.16, 21.86], [-3.22, 8.14, 22.64], [-1.61, 5.8, 23.37], [-3.21, 4.7, 24.22], [-1.77, -0.97, 25.2], [-0.0, 1.73, 6.58], [-11.22, -2.43, 7.62], [-12.82, -1.33, 8.48], [-11.22, -3.78, 9.14], [-0.0, 0.01, 10.02], [-11.22, -0.93, 10.93], [-12.82, -3.3, 11.48], [-11.22, -2.38, 12.39], [0.0, 3.3, 13.32], [-11.22, -3.83, 13.84], [0.0, 0.0, 14.77], [-11.22, -0.92, 15.69], [0.0, 1.45, 16.22], [-11.22, -2.38, 17.14], [0.0, 3.3, 18.07], [-11.22, -3.83, 18.6], [0.0, 0.0, 19.52], [-11.22, -0.95, 20.44], [-12.82, -3.36, 21.02], [-11.22, -2.41, 21.93], [-0.01, 3.32, 22.76], [-11.24, -3.7, 23.56], [-12.78, 4.54, 24.52], [-11.26, -0.51, 25.33], [-0.0, 6.48, 6.58], [-11.22, 2.32, 7.62], [-12.82, 3.43, 8.48], [-11.22, 0.97, 9.14], [-0.0, 4.76, 10.02], [-11.22, 3.82, 10.93], [-12.82, 1.45, 11.48], [-11.22, 2.38, 12.39], [0.0, 8.05, 13.32], [-11.22, 0.92, 13.84], [0.0, 4.75, 14.77], [-11.22, 3.83, 15.69], [0.0, 6.2, 16.22], [-11.22, 2.38, 17.14], [0.0, 8.05, 18.07], [-11.22, 0.92, 18.6], [0.0, 4.75, 19.52], [-11.22, 3.83, 20.4], [0.01, 6.21, 20.97], [-11.2, 2.43, 21.85], [-0.0, 8.11, 22.79], [-11.2, 1.04, 23.3], [-12.78, 0.01, 24.12], [-11.04, 3.65, 25.06], [-5.12, -0.14, 45.21], [-3.64, 7.99, 44.03], [-12.15, 0.11, 44.53], [-2.61, 5.92, 44.37], [-4.19, 4.29, 44.56], [-5.46, 0.95, 44.11], [-5.32, 6.3, 44.62], [-1.42, 8.94, 43.71], [-4.17, 0.87, 43.07], [-0.3, 2.99, 43.07], [-12.69, 3.95, 43.31], [-1.14, 5.27, 42.75], [-3.05, 3.62, 42.67], [-5.93, 4.84, 42.63], [-1.97, 1.39, 42.35], [-12.23, -4.35, 42.31], [-2.98, -0.95, 41.51], [-5.23, 0.2, 40.92], [-2.65, 5.96, 40.77], [-12.59, 0.06, 40.73], [-4.4, 4.07, 40.76], [-2.93, 7.49, 40.31], [-3.51, 1.75, 40.32], [-0.99, 1.78, 40.03], [-4.31, 7.68, 39.46], [-1.79, 7.8, 39.17], [-2.38, 2.01, 39.17], [-0.94, 5.48, 38.78], [-5.54, 4.73, 38.77], [-2.64, 3.57, 38.74], [-0.07, 9.4, 38.56], [-2.36, 0.99, 37.93], [-5.56, -0.2, 37.74], [-3.27, 8.21, 37.12], [-12.26, 0.01, 36.93], [-2.34, 5.92, 36.91], [-4.14, 4.29, 36.89], [-5.58, 0.82, 36.51], [-4.99, 6.61, 36.5], [-1.11, 8.87, 36.22], [-4.2, 0.64, 35.65], [-0.31, 2.9, 35.36], [-12.54, 3.93, 35.36], [-1.16, 5.21, 34.97], [-2.97, 3.59, 34.96], [-5.87, 4.75, 34.93], [-2.04, 1.29, 34.75], [-12.57, -4.55, 34.12], [-2.95, -0.98, 33.93], [-5.24, 0.1, 33.31], [-2.67, 5.93, 33.12], [-12.58, 0.02, 33.1], [-4.37, 4.03, 33.08], [-2.93, 7.5, 32.69], [-3.52, 1.71, 32.69], [-0.99, 1.83, 32.4], [-4.33, 7.7, 31.83], [-1.81, 7.8, 31.53], [-2.38, 2.04, 31.56], [-0.94, 5.48, 31.18], [-5.56, 4.76, 31.14], [-2.65, 3.6, 31.16], [-0.11, 9.42, 30.95], [-2.33, 1.03, 30.31], [-5.74, -0.46, 29.75], [-3.33, 8.15, 29.47], [-12.12, 0.01, 29.37], [-2.3, 5.93, 29.26], [-4.2, 4.24, 29.21], [-5.53, 0.74, 28.68], [-5.0, 6.57, 28.51], [-1.24, 8.95, 28.54], [-4.02, 0.57, 28.11], [-0.29, 2.91, 27.98], [-12.68, 3.97, 27.69], [-1.04, 5.13, 27.52], [-2.83, 3.61, 27.57], [-6.08, 4.39, 27.71], [-2.03, 1.54, 27.39], [-12.73, -4.38, 26.5], [-11.53, -2.52, 45.21], [-10.04, 5.61, 44.03], [-5.74, 2.49, 44.53], [-9.02, 3.54, 44.37], [-10.6, 1.92, 44.56], [-11.87, -1.42, 44.11], [-11.73, 3.93, 44.62], [-7.83, 6.57, 43.71], [-10.58, -1.51, 43.07], [-6.71, 0.62, 43.07], [-6.28, 6.32, 43.31], [-7.55, 2.89, 42.75], [-9.46, 1.24, 42.67], [-12.34, 2.47, 42.63], [-8.38, -0.99, 42.35], [-5.82, -1.97, 42.31], [-9.39, -3.33, 41.51], [-11.64, -2.18, 40.92], [-9.06, 3.58, 40.77], [-6.18, 2.43, 40.73], [-10.81, 1.7, 40.76], [-9.34, 5.12, 40.31], [-9.92, -0.63, 40.32], [-7.4, -0.6, 40.03], [-10.72, 5.3, 39.46], [-8.2, 5.42, 39.17], [-8.79, -0.36, 39.17], [-7.35, 3.1, 38.78], [-11.95, 2.35, 38.77], [-9.05, 1.2, 38.74], [-6.48, 7.02, 38.56], [-8.77, -1.39, 37.93], [-11.97, -2.58, 37.74], [-9.68, 5.84, 37.12], [-5.85, 2.39, 36.93], [-8.75, 3.54, 36.91], [-10.55, 1.92, 36.89], [-11.99, -1.55, 36.51], [-11.4, 4.23, 36.5], [-7.52, 6.49, 36.22], [-10.61, -1.73, 35.65], [-6.72, 0.52, 35.36], [-6.14, 6.31, 35.36], [-7.57, 2.84, 34.97], [-9.38, 1.21, 34.96], [-12.28, 2.37, 34.93], [-8.45, -1.08, 34.75], [-6.16, -2.17, 34.12], [-9.36, -3.36, 33.93], [-11.65, -2.27, 33.31], [-9.08, 3.56, 33.12], [-6.17, 2.4, 33.1], [-10.78, 1.65, 33.08], [-9.34, 5.12, 32.69], [-9.93, -0.67, 32.69], [-7.4, -0.55, 32.4], [-10.74, 5.25, 31.87], [-8.21, 5.42, 31.54], [-8.79, -0.35, 31.55], [-7.35, 3.07, 31.12], [-11.98, 2.4, 31.16], [-9.07, 1.19, 31.09], [-6.47, 6.99, 30.89], [-8.7, -1.39, 30.31], [-11.88, -2.53, 30.29], [-9.72, 5.78, 29.59], [-5.84, 2.19, 29.37], [-8.78, 3.54, 29.23], [-10.67, 2.01, 29.18], [-11.87, -1.58, 28.99], [-11.52, 4.33, 28.8], [-7.58, 6.45, 28.45], [-10.48, -1.88, 28.2], [-6.56, 0.64, 27.41], [-6.24, 5.99, 27.6], [-7.65, 2.75, 27.33], [-9.33, 1.16, 27.52], [-12.49, 2.4, 27.34], [-8.41, -0.89, 27.7], [-6.39, 6.38, 26.02]], "largest_force_eV_per_A": 0.05}, "run_times": ["structure search with the learned potential PET-MAD and D3 (352 atoms): 1,598 s on 16 vCPUs (AMD EPYC).", "r²SCAN+rVV10 potentials and edges of a bulk crystal in our DFT code, 2 runs (6 to 32 atoms): 6 to 19 s each on 16 vCPUs (Intel Xeon).", "HSE06 band edges of a bulk crystal in our DFT code (6 atoms): 5 s on 16 vCPUs (AMD EPYC).", "HSE06 band edges of a bulk crystal in our DFT code (32 atoms): 12 s on 60 vCPUs (AMD EPYC).", "r²SCAN+rVV10 relaxation of a slab in our DFT code, 3 runs (160 to 352 atoms): 146 to 2,059 s each on 16 vCPUs (AMD EPYC).", "r²SCAN+rVV10 single point of a slab in our DFT code (352 atoms): 507 s on 60 vCPUs (AMD EPYC).", "r²SCAN+rVV10 single point of a slab in our DFT code, 2 runs (160 to 192 atoms): 139 to 170 s each on 16 vCPUs (AMD EPYC)."]}